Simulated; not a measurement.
{"formula": "Li2RaGeS4", "space_group": "I-42m", "property": "band gap", "method": {"name": "HSE06, without phonons or spin–orbit coupling, but for the values that name the coupling", "program": "dft", "known_error": "In our tests on 150 semiconductors to which it gave 1 to 4 eV, HSE06 missed the measured gap by 0.3 eV on average, and was up to about 1 eV too narrow in ionic ones."}, "notes": ["The change that spin–orbit coupling makes to the gap is from HSE06 made self-consistent with it.", "Coordinates of k are in the reciprocal axes of the conventional cell.", "The remaining notes are on the crystal's structure and ground state.", "Nearly all the compounds of Ra from which the hull is built are copies of like elements' compounds, so a missing competing phase is likelier than usual."], "structure": {"cell": {"a": 6.721, "c": 8.357}, "sites": [["Li", "4d", 0, 0.5, 0.25], ["Ra", "2a", 0, 0, 0], ["Ge", "2b", 0, 0, 0.5], ["S", "8i", 0.1891, 0.1891, 0.3436]], "relaxed_in": "r²SCAN", "starting_structure": "a guess, made by putting other elements into another crystal's structure, with its cell estimated from like compounds, by learned potentials and a fit to DFT's volumes"}, "values": {"band_gap_eV": 3.36, "gap_type": "direct", "valence_top_at": "zone-boundary point k = (0, 0, 1)", "conduction_bottom_at": "zone-boundary point k = (0, 0, 1)", "least_direct_gap_eV": 3.36, "band_gap_with_spin_orbit_eV": 3.36, "least_direct_gap_with_spin_orbit_eV": 3.36}, "ground_state": {"method": "r²SCAN", "program": "dft", "energy_above_hull_meV_per_atom": 0, "band_gap_eV": 2.69, "band_gap_with_spin_orbit_eV": 2.69, "magnetic_order": "none"}, "run_times": {"this_property": ["HSE06 single point with band energies, 2 runs (8 atoms): 5 s (3×3×3 k-mesh, bands at 1 k-point) and 17 s (75 k-points, bands at 4 k-points) on 16 vCPUs (Intel Xeon).", "HSE06+SOC single point with band energies (8 atoms, 3×3×3 k-mesh, bands at 1 k-point): 80 s on 32 vCPUs (Intel Xeon).", "Together these used 49 vCPU-minutes."]}}